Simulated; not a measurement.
{"material": "Pm-3m LaAlO₃(110) on Pbcn Rh₂O₃(010)", "family": "junctions of semiconductors and insulators", "design": {"substrate": "Rh2O3", "film": "LaAlO3 Pm-3m", "fit": 1}, "method": "One abrupt interface between two stoichiometric slabs in vacuum, at 0 K, with the film strained to the substrate. Indices are on the axes of each space group's standard setting. Each crystal was relaxed beforehand in r²SCAN+rVV10 in VASP. The learned potential PET-MAD ranked its faces and endings, and with D3 chose the arrangement, and but for magnetic metals and some other magnets set the film's thinning and inner displacements and each slab's far face, which DFT holds as they are. r²SCAN+rVV10 in our DFT code (PAW, 480 eV, dipole correction) relaxed up to 6 Å on each side of the interface, and the same atoms of each slab alone, for up to three pairs of endings. The values are those of the pair with the highest work of separation less the cost of its two cuts, which is the potential's less what the bare slabs gain in DFT. Band edges are those of the unstrained bulk crystals in HSE06, plus any spin–orbit shift from r²SCAN in VASP, lined up by the atoms' potentials in each slab's middle, and followed to the interface along any field there.", "check_against_measurements": {"summary": "The valence offsets were compared with published measurements on 103 pairs, whatever face was measured, and the conduction offsets on 40, many of them derived from measured gaps. They were 0.91 and 0.93 eV off (root mean square). Half of the valence offsets were within 0.38 eV, but 19 missed by over 1 eV, and the worst by 3.9 eV. Sorted afterwards, those with a face that is said to be made neutral by a partly filled plane, or with a warning of a field, did no better than predicting no change, and those with a gap of over 6 eV were about 1.2 eV off. The work and the dipole are unchecked. About a fifth of the library was added after this comparison: most of its magnets, ordered alloys and semimetals, every crystal of over 24 atoms, and those with Pr, Nd or a noble gas.", "properties": {"valence offset": {"bar": "missed, with a mean error in a change of 0.92 eV, against a bar of 0.35 and 1.76 for predicting no change", "least_change_taken_as_resolved": "0.95 eV"}, "conduction offset": {"bar": "missed, with a mean error in a change of 0.70 eV, against a bar of 0.35 and 1.42 for predicting no change", "least_change_taken_as_resolved": "0.95 eV"}}}, "warnings": ["Nothing tests how far the two crystals would react in time, or whether this interface could be grown. Other faces, endings or oxygen contents can give very different values."], "caution": "Some of these results are doubtful; see the notes after them.", "substrate": {"formula": "Rh2O3", "space_group": "Pbcn", "lattice_lengths_A": [7.244, 5.177, 5.38], "face": "(010)", "cells_in_the_ending": 1, "outer_planes_before_relaxing": "O₃, Rh₄ at 1.0 Å, O₃ at 1.9 Å, O₃ at 2.8 Å", "on_the_relaxed_bare_face": "each element's outermost atom lies at a depth of 0.0 Å for O and 0.9 Å for Rh", "hse06_gap_eV": 2.56, "r2scan_rvv10_gap_without_spin_orbit_coupling_eV": 0.99, "spin_orbit_coupling_included": true, "bare_ionisation_energy_eV": 7.21, "bare_electron_affinity_eV": 4.65}, "film": {"formula": "LaAlO3", "space_group": "Pm-3m", "lattice_lengths_A": [3.775, 3.775, 3.775], "face": "(110)", "cells_in_the_ending": 1, "outer_planes_before_relaxing": "O, LaAlO at 1.3 Å, O₂ at 2.7 Å (the cut goes through a plane of O₂, and leaves it partly filled, with O)", "on_the_relaxed_bare_face": "each element's outermost atom lies at a depth of 0.0 Å for O, 1.0 Å for La and 1.1 Å for Al", "note": "The lattice lengths are the unstrained crystal's, and the bare levels the strained film's.", "hse06_gap_eV": 4.87, "r2scan_rvv10_gap_without_spin_orbit_coupling_eV": 4.0, "spin_orbit_coupling_included": true, "bare_ionisation_energy_eV": 7.63, "bare_electron_affinity_eV": 2.77}, "fit": "2 cells of LaAlO₃(110) on 1 of Rh₂O₃(010), with [1-10] along [001], in 39.0 Å² and 160 atoms; the film is strained by +0.8% and −4.0% in the plane and +1.4% along its normal", "values": {"valence_offset_eV": -1.61, "conduction_offset_eV": 0.7, "work_of_separation_J_per_m2": 3.2, "shortest_distance_across_A": 1.96, "interface_dipole_eV": -1.19, "alignment": "straddling (type I), with the lower conduction edge in Rh₂O₃ and the higher valence edge in Rh₂O₃"}, "standard_errors": {}, "definitions": {"valence_offset_eV": "The film's valence edge less the substrate's.", "conduction_offset_eV": "The film's conduction edge less the substrate's.", "work_of_separation_J_per_m2": "The energy to part the interface into two relaxed slabs, with the film still strained.", "shortest_distance_across_A": "The shortest distance between an atom of the substrate and one of the film.", "interface_dipole_eV": "How far joining raises the film's levels against the substrate's, from where a common vacuum level puts them."}, "search": ["the learned potential PET-MAD, with D3's dispersion, relaxed 32 placings, and has a work of separation of 3.17 J/m² for this one", "Rh₂O₃ ends, before relaxing and in one cell of its face, in O₃, Rh₄ at 1.0 Å, O₃ at 1.9 Å, O₃ at 2.8 Å", "LaAlO₃ ends, before relaxing and in one cell of its face, in O, LaAlO at 1.3 Å, O₂ at 2.7 Å (the cut goes through a plane of O₂, and leaves it partly filled, with O)"], "other_endings": [], "bonding": "shortest distance across 1.96 Å (Al–O, the film's atom first); contacts within 1.17 times their covalent radii and 0.7 Å of both atoms' shortest: Al–O 5.1 per nm² at 1.96–2.07 Å, O–Rh 10.3 per nm² at 2.01–2.27 Å, La–O 5.1 per nm² at 2.30–2.46 Å", "structure": {"cell_A": [[5.38, 0.0, 0.0], [0.0, 7.244, 0.0], [0.0, 0.0, 56.0]], "symbols": "O O O Rh Rh Rh Rh O O O O O O Rh Rh Rh Rh O O O O O O Rh Rh Rh Rh O O O O O O Rh Rh Rh Rh O O O O O O Rh Rh Rh Rh O O O O O O Rh Rh Rh Rh O O O O O O Rh Rh Rh Rh O O O O O O Rh Rh Rh Rh O O O O O O Rh Rh Rh Rh O O O O La Al O O O La Al O O O La Al O O O La Al O O O La Al O O O La Al O O O La Al O O O La Al O O O La Al O O O La Al O O O La Al O O O La Al O O O La Al O O O La Al O O", "substrate_atoms": 90, "positions_from_the_learned_potential_A": [[4.03, 0.0, 7.17], [4.71, 2.54, 7.42], [3.36, 4.7, 7.42], [2.85, 2.88, 8.13], [5.22, 4.37, 8.14], [0.07, 0.79, 8.08], [2.61, 6.45, 8.08], [2.08, 1.1, 8.8], [0.61, 6.15, 8.8], [1.34, 3.62, 9.19], [4.03, 3.62, 9.68], [3.26, 6.16, 9.97], [4.81, 1.08, 9.97], [5.23, 6.47, 10.68], [2.84, 0.78, 10.68], [2.52, 4.39, 10.71], [0.17, 2.85, 10.71], [0.61, 4.71, 11.45], [2.08, 2.53, 11.45], [1.35, 7.24, 11.74], [4.04, 0.0, 12.26], [4.77, 2.53, 12.56], [3.3, 4.72, 12.56], [2.85, 2.85, 13.3], [5.22, 4.4, 13.3], [0.16, 0.77, 13.3], [2.53, 6.47, 13.3], [2.08, 1.1, 14.05], [0.61, 6.15, 14.05], [1.34, 3.62, 14.34], [4.04, 3.62, 14.86], [3.3, 6.15, 15.15], [4.77, 1.1, 15.15], [5.22, 6.47, 15.89], [2.85, 0.77, 15.89], [2.53, 4.4, 15.89], [0.16, 2.85, 15.89], [0.61, 4.72, 16.64], [2.08, 2.53, 16.64], [1.34, 0.0, 16.92], [4.04, 0.0, 17.45], [4.77, 2.53, 17.74], [3.3, 4.72, 17.74], [2.85, 2.85, 18.48], [5.22, 4.4, 18.48], [0.16, 0.77, 18.48], [2.53, 6.47, 18.48], [2.08, 1.1, 19.23], [0.61, 6.15, 19.23], [1.34, 3.62, 19.51], [4.04, 3.62, 20.04], [3.3, 6.15, 20.32], [4.77, 1.1, 20.32], [5.22, 6.47, 21.07], [2.85, 0.77, 21.07], [2.53, 4.4, 21.07], [0.16, 2.85, 21.07], [0.61, 4.72, 21.81], [2.08, 2.53, 21.81], [1.34, 0.0, 22.1], [4.04, 0.0, 22.63], [4.77, 2.53, 22.91], [3.3, 4.72, 22.91], [2.85, 2.85, 23.66], [5.22, 4.4, 23.66], [0.16, 0.77, 23.66], [2.53, 6.47, 23.66], [2.08, 1.1, 24.4], [0.61, 6.15, 24.4], [1.34, 3.62, 24.7], [4.03, 3.62, 25.21], [3.3, 6.15, 25.51], [4.77, 1.09, 25.51], [5.22, 6.47, 26.24], [2.85, 0.78, 26.25], [2.52, 4.39, 26.25], [0.15, 2.85, 26.26], [0.61, 4.71, 26.97], [2.06, 2.53, 27.03], [1.36, 0.02, 27.29], [3.99, 7.23, 27.8], [4.73, 2.53, 28.12], [3.28, 4.74, 28.09], [2.82, 2.94, 28.89], [5.22, 4.4, 28.8], [0.09, 0.75, 28.81], [2.45, 6.48, 28.88], [1.96, 1.09, 29.74], [0.55, 6.16, 29.42], [1.38, 3.8, 30.0], [4.46, 4.27, 48.83], [0.05, 2.46, 47.82], [2.94, 4.27, 47.78], [2.56, 2.46, 48.02], [1.41, 4.27, 46.51], [4.02, 4.27, 46.31], [2.72, 2.46, 45.06], [0.06, 4.27, 45.09], [0.08, 2.46, 45.09], [4.12, 4.27, 43.69], [1.42, 4.27, 43.75], [0.05, 2.46, 42.38], [2.74, 4.27, 42.38], [2.74, 2.46, 42.38], [1.4, 4.27, 41.03], [4.09, 4.27, 41.03], [2.74, 2.46, 39.67], [0.05, 4.27, 39.67], [0.05, 2.46, 39.67], [4.09, 4.27, 38.32], [1.4, 4.27, 38.32], [0.05, 2.46, 36.97], [2.74, 4.27, 36.97], [2.74, 2.46, 36.97], [1.4, 4.23, 35.61], [4.09, 4.22, 35.62], [2.76, 2.46, 34.27], [0.05, 4.29, 34.27], [0.08, 2.46, 34.15], [4.05, 4.41, 32.93], [1.4, 4.46, 32.86], [0.14, 2.46, 31.63], [2.73, 4.25, 31.51], [2.66, 2.45, 31.9], [4.05, 3.83, 30.34], [4.46, 0.65, 48.83], [0.05, 6.08, 47.82], [2.94, 0.65, 47.78], [2.56, 6.08, 48.02], [1.41, 0.65, 46.51], [4.02, 0.65, 46.31], [2.72, 6.08, 45.06], [0.06, 0.65, 45.09], [0.08, 6.08, 45.09], [4.12, 0.65, 43.69], [1.42, 0.65, 43.75], [0.05, 6.08, 42.38], [2.74, 0.65, 42.38], [2.74, 6.08, 42.38], [1.4, 0.65, 41.03], [4.09, 0.65, 41.03], [2.74, 6.08, 39.67], [0.05, 0.65, 39.67], [0.05, 6.08, 39.67], [4.09, 0.65, 38.32], [1.4, 0.65, 38.32], [0.05, 6.08, 36.97], [2.74, 0.65, 36.97], [2.74, 6.08, 36.97], [1.42, 0.69, 35.58], [4.12, 0.69, 35.65], [2.72, 6.09, 34.31], [0.04, 0.62, 34.26], [0.06, 6.08, 34.42], [4.0, 0.49, 32.99], [1.35, 0.45, 32.77], [5.36, 6.07, 31.63], [2.83, 0.7, 31.44], [2.78, 6.08, 31.05], [4.45, 0.81, 30.53]], "relaxed_positions_A": [[4.03, 0.0, 7.17], [4.71, 2.54, 7.42], [3.36, 4.7, 7.42], [2.85, 2.88, 8.13], [5.22, 4.37, 8.14], [0.07, 0.79, 8.08], [2.61, 6.45, 8.08], [2.08, 1.1, 8.8], [0.61, 6.15, 8.8], [1.34, 3.62, 9.19], [4.03, 3.62, 9.68], [3.26, 6.16, 9.97], [4.81, 1.08, 9.97], [5.23, 6.47, 10.68], [2.84, 0.78, 10.68], [2.52, 4.39, 10.71], [0.17, 2.85, 10.71], [0.61, 4.71, 11.45], [2.08, 2.53, 11.45], [1.35, 7.24, 11.74], [4.04, 0.0, 12.26], [4.77, 2.53, 12.56], [3.3, 4.72, 12.56], [2.85, 2.85, 13.3], [5.22, 4.4, 13.3], [0.16, 0.77, 13.3], [2.53, 6.47, 13.3], [2.08, 1.1, 14.05], [0.61, 6.15, 14.05], [1.34, 3.62, 14.34], [4.04, 3.62, 14.86], [3.3, 6.15, 15.15], [4.77, 1.1, 15.15], [5.22, 6.47, 15.89], [2.85, 0.77, 15.89], [2.53, 4.4, 15.89], [0.16, 2.85, 15.89], [0.61, 4.72, 16.64], [2.08, 2.53, 16.64], [1.34, 0.0, 16.92], [4.04, 0.0, 17.45], [4.77, 2.53, 17.74], [3.3, 4.72, 17.74], [2.85, 2.85, 18.48], [5.22, 4.4, 18.48], [0.16, 0.77, 18.48], [2.53, 6.47, 18.48], [2.08, 1.1, 19.23], [0.61, 6.15, 19.23], [1.34, 3.62, 19.51], [4.04, 3.62, 20.04], [3.3, 6.15, 20.32], [4.77, 1.1, 20.32], [5.22, 6.47, 21.07], [2.85, 0.77, 21.07], [2.53, 4.4, 21.07], [0.16, 2.85, 21.07], [0.61, 4.72, 21.81], [2.08, 2.53, 21.81], [1.34, 0.0, 22.1], [4.04, 0.0, 22.63], [4.77, 2.53, 22.91], [3.3, 4.72, 22.91], [2.85, 2.85, 23.66], [5.22, 4.4, 23.66], [0.16, 0.77, 23.66], [2.53, 6.47, 23.66], [2.08, 1.1, 24.4], [0.61, 6.15, 24.4], [1.34, 3.61, 24.69], [4.04, 3.62, 25.21], [3.3, 6.15, 25.5], [4.77, 1.1, 25.5], [5.22, 6.47, 26.24], [2.86, 0.78, 26.25], [2.52, 4.39, 26.24], [0.16, 2.84, 26.25], [0.62, 4.71, 26.96], [2.07, 2.53, 27.02], [1.36, 0.03, 27.27], [3.99, 7.23, 27.8], [4.73, 2.53, 28.09], [3.28, 4.74, 28.06], [2.82, 2.95, 28.87], [5.22, 4.4, 28.79], [0.09, 0.75, 28.79], [2.44, 6.48, 28.86], [1.95, 1.08, 29.73], [0.55, 6.16, 29.4], [1.38, 3.8, 30.0], [4.45, 4.27, 48.86], [0.05, 2.46, 47.85], [2.93, 4.27, 47.81], [2.56, 2.46, 48.05], [1.41, 4.27, 46.54], [4.01, 4.27, 46.34], [2.72, 2.46, 45.09], [0.06, 4.27, 45.12], [0.07, 2.46, 45.12], [4.12, 4.27, 43.72], [1.42, 4.27, 43.78], [0.05, 2.46, 42.41], [2.74, 4.27, 42.41], [2.74, 2.46, 42.41], [1.4, 4.27, 41.05], [4.09, 4.27, 41.05], [2.74, 2.46, 39.7], [0.05, 4.27, 39.7], [0.05, 2.46, 39.7], [4.09, 4.27, 38.35], [1.4, 4.27, 38.35], [0.05, 2.46, 37.0], [2.74, 4.27, 37.0], [2.74, 2.46, 37.0], [1.4, 4.22, 35.63], [4.09, 4.22, 35.64], [2.76, 2.45, 34.29], [0.04, 4.29, 34.28], [0.08, 2.46, 34.15], [4.05, 4.41, 32.94], [1.4, 4.46, 32.87], [0.13, 2.45, 31.63], [2.72, 4.25, 31.51], [2.66, 2.45, 31.9], [4.05, 3.83, 30.33], [4.45, 0.64, 48.86], [0.05, 6.08, 47.85], [2.93, 0.65, 47.81], [2.56, 6.08, 48.05], [1.41, 0.64, 46.54], [4.01, 0.64, 46.34], [2.72, 6.08, 45.09], [0.06, 0.64, 45.12], [0.07, 6.08, 45.12], [4.12, 0.64, 43.72], [1.42, 0.64, 43.78], [0.05, 6.08, 42.41], [2.74, 0.64, 42.41], [2.74, 6.08, 42.41], [1.4, 0.64, 41.05], [4.09, 0.64, 41.05], [2.74, 6.08, 39.7], [0.05, 0.64, 39.7], [0.05, 6.08, 39.7], [4.09, 0.64, 38.35], [1.4, 0.64, 38.35], [0.05, 6.08, 37.0], [2.74, 0.64, 37.0], [2.74, 6.08, 37.0], [1.42, 0.69, 35.6], [4.12, 0.7, 35.67], [2.72, 6.08, 34.32], [0.04, 0.62, 34.27], [0.06, 6.08, 34.44], [4.0, 0.49, 33.0], [1.34, 0.45, 32.78], [5.36, 6.06, 31.63], [2.83, 0.69, 31.44], [2.78, 6.08, 31.06], [4.44, 0.81, 30.51]], "largest_force_eV_per_A": 0.029}, "notes_on_the_results": {"warnings": ["Alone, the slab of Rh₂O₃ has states deep in its gap, as a face that isn't fully reconstructed does. Its bare levels, the dipole and the work may therefore be far from a real surface's, and so may the line-up where the crystals hardly bond.", "LaAlO₃'s bare levels, and so the dipole, are those of its partly filled plane, and may be far from a real surface's. So may the line-up, where the crystals hardly bond.", "The joined cell has next to no gap in r²SCAN, so the offsets depend on how the states there are filled."]}, "run_times": ["structure search with the learned potential PET-MAD and D3 (160 atoms): 588 s on 16 vCPUs (AMD EPYC).", "r²SCAN+rVV10 potentials and edges of a bulk crystal in our DFT code, 2 runs (5 to 20 atoms): 4 to 10 s each on 16 vCPUs (AMD EPYC).", "HSE06 band edges of a bulk crystal in our DFT code (20 atoms): 6 s on 60 vCPUs (AMD EPYC).", "HSE06 band edges of a bulk crystal in our DFT code (5 atoms): 5 s on 16 vCPUs (AMD EPYC).", "r²SCAN+rVV10 relaxation of a slab in our DFT code, 3 runs (70 to 160 atoms): 55 to 571 s each on 16 vCPUs (AMD EPYC, Intel Xeon).", "r²SCAN+rVV10 single point of a slab in our DFT code, 3 runs (70 to 160 atoms): 45 to 439 s each on 16 vCPUs (AMD EPYC, Intel Xeon)."]}